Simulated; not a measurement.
{"formula": "HgH2P4O12", "space_group": "P2_1/c", "property": "orbital make-up of the electronic states", "method": {"name": "r²SCAN, with Löwdin's projections of the states", "program": "our DFT code", "known_error": "In our tests on 61 crystals, our DFT code and VASP agreed within 0.05 eV on a centre and 1 point on a share nine times in ten, but another choice of orbitals often changes a share by 10 to 60% of itself, and typically moves a centre by 0.1 eV, or by 0.3 for an early metal's d and 0.7 for a metal's p."}, "notes": ["Our DFT code projects the states on free atoms' orbitals, made orthogonal by Löwdin's method, and our own script averages over energy, so counts and shares are approximate.", "A shell's centre is the mean energy of the middle 80% of its filled states, over all its element's atoms, and its marks are the means around their 10% and 90% points. Its count includes its share of the bonds, so a formally empty shell has one too.", "Energies are from the valence-band top, and states are counted down to −12 eV, or −17 for Hg 5d. A shell may have gaps between its marks, so its centre is a mean and needn't be a level. Weight in a distant band can pull a mark far out, and the centre too.", "The shares of the highest filled and the lowest empty state are means over any states that are degenerate with them. Those within 0.3 eV can differ, since a flatter band nearby can outweigh that state.", "These states are calculated without spin–orbit coupling, which would split Hg 5d.", "The remaining notes are on the crystal's structure and ground state.", "The gap in r²SCAN is typically 20 to 30% too narrow, by our tests."], "caution": "Some of these results are doubtful; see the notes after them.", "structure": {"cell": {"a": 5.59, "b": 9.692, "c": 8.917, "beta": 91.5}, "sites": [["Hg", "2a", 0, 0, 0], ["H", "4e", 0.1882, 0.0484, 0.331], ["P", "4e", 0.2846, 0.7102, 0.8095], ["P", "4e", 0.3858, 0.2284, 0.4328], ["O", "4e", 0.1218, 0.6993, 0.3921], ["O", "4e", 0.1709, 0.1386, 0.3904], ["O", "4e", 0.1914, 0.5797, 0.7404], ["O", "4e", 0.3375, 0.1227, 0.9476], ["O", "4e", 0.4127, 0.6976, 0.1854], ["O", "4e", 0.4939, 0.1614, 0.5826]], "relaxed_in": "r²SCAN", "starting_structure": "a guess, made by putting other elements into another crystal's structure, and relaxing or resizing it with learned potentials"}, "values": {"filled_shells": {"Hg 5d": {"electrons_per_atom": 9.9, "centre_eV": -3.71, "lower_mark_eV": -5.6, "upper_mark_eV": -1.1}, "H 1s": {"electrons_per_atom": 0.4, "centre_eV": -8.15, "lower_mark_eV": -10.2, "upper_mark_eV": -4.9}, "P 3p": {"electrons_per_atom": 1.1, "centre_eV": -6.06, "lower_mark_eV": -10.1, "upper_mark_eV": -1.9}, "O 2p": {"electrons_per_atom": 5.0, "centre_eV": -3.28, "lower_mark_eV": -8.0, "upper_mark_eV": -0.8}}, "shares_within_0.3_eV_of_the_valence_band_top_percent": {"O 2p": 72, "Hg 5d": 22, "P 3p": 2, "the rest": 4}, "shares_within_0.3_eV_of_the_conduction_band_bottom_percent": {"O 2p": 11, "P 3p": 3, "H 1s": 1, "the rest": 84}, "shares_of_the_highest_filled_state_percent": {"O 2p": 76, "Hg 5d": 20, "P 3p": 1, "the rest": 3}, "shares_of_the_lowest_empty_state_percent": {"O 2p": 9, "P 3p": 2, "H 1s": 2, "Hg 5d": 1, "the rest": 86}}, "ground_state": {"method": "r²SCAN", "program": "our DFT code", "energy_above_hull_meV_per_atom": 4, "magnetic_order": "none"}, "notes_on_the_results": {"notes": ["What a shell has below the lowest energy that is counted, as in the 2s bands of N, O and F, is left out, so its count can be short. That limit may run through a band here, so the marks and centres of H 1s and P 3p may depend on it.", "The rest of the states lies in shells that aren't named, such as most elements' outer s, or in no orbital, as between the atoms. At the conduction-band bottom it is so large that the named shells are a poor description. Most metals' empty p shells aren't projected on, so their neighbours' counts and shares take in part of that weight."]}, "run_times": {"this_property": ["Our DFT code, r²SCAN single point with density of states (38 atoms, 45 k-points, 420-point k-mesh for the density of states): 48 s on 16 vCPUs (AMD EPYC)."]}}